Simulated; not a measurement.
{"material": "P-3m1 CaO₂H₂(0001) on Fm-3m NaF(100)", "family": "junctions of semiconductors and insulators", "design": {"substrate": "NaF", "film": "CaO2H2", "fit": 1}, "method": "One abrupt interface between two stoichiometric slabs in vacuum, at 0 K, with the film strained to the substrate. Indices are on the axes of each space group's standard setting. Each crystal was relaxed beforehand in r²SCAN+rVV10 in VASP. The learned potential PET-MAD ranked its faces and endings, and with D3 chose the arrangement, and but for magnetic metals and some other magnets set the film's thinning and inner displacements and each slab's far face, which DFT holds as they are. r²SCAN+rVV10 in our DFT code (PAW, 480 eV, dipole correction) relaxed up to 6 Å on each side of the interface, and the same atoms of each slab alone, for up to three pairs of endings. The values are those of the pair with the highest work of separation less the cost of its two cuts, which is the potential's less what the bare slabs gain in DFT. Band edges are those of the unstrained bulk crystals in HSE06, plus any spin–orbit shift from r²SCAN in VASP, lined up by the atoms' potentials in each slab's middle, and followed to the interface along any field there.", "check_against_measurements": {"summary": "The valence offsets were compared with published measurements on 103 pairs, whatever face was measured, and the conduction offsets on 40, many of them derived from measured gaps. They were 0.91 and 0.93 eV off (root mean square). Half of the valence offsets were within 0.38 eV, but 19 missed by over 1 eV, and the worst by 3.9 eV. Sorted afterwards, those with a face that is said to be made neutral by a partly filled plane, or with a warning of a field, did no better than predicting no change, and those with a gap of over 6 eV were about 1.2 eV off. The work and the dipole are unchecked. About a fifth of the library was added after this comparison: most of its magnets, ordered alloys and semimetals, every crystal of over 24 atoms, and those with Pr, Nd or a noble gas.", "properties": {"valence offset": {"bar": "missed, with a mean error in a change of 0.92 eV, against a bar of 0.35 and 1.76 for predicting no change", "least_change_taken_as_resolved": "0.95 eV"}, "conduction offset": {"bar": "missed, with a mean error in a change of 0.70 eV, against a bar of 0.35 and 1.42 for predicting no change", "least_change_taken_as_resolved": "0.95 eV"}}}, "known_limit": "Our DFT code often warns that a k-mesh, which is shifted off Γ, lacks the crystal's symmetry. For 107 bulk crystals with that warning, the HSE06 gaps were within 0.1 eV of VASP's. Its effect on the slabs is untested.", "warnings": ["Nothing tests how far the two crystals would react in time, or whether this interface could be grown. Other faces, endings or oxygen contents can give very different values."], "substrate": {"formula": "NaF", "space_group": "Fm-3m", "lattice_lengths_A": [4.546, 4.546, 4.546], "face": "(100)", "cells_in_the_ending": 1, "outer_planes_before_relaxing": "NaF, NaF at 2.3 Å", "on_the_relaxed_bare_face": "each element's outermost atom lies at a depth of 0.0 Å for F and 0.0 Å for Na", "hse06_gap_eV": 8.84, "r2scan_rvv10_gap_without_spin_orbit_coupling_eV": 7.39, "spin_orbit_coupling_included": false, "bare_ionisation_energy_eV": 8.34, "bare_electron_affinity_eV": -0.49}, "film": {"formula": "CaO2H2", "space_group": "P-3m1", "lattice_lengths_A": [3.573, 3.573, 4.729], "face": "(0001)", "cells_in_the_ending": 1, "outer_planes_before_relaxing": "H, O at 1.0 Å, Ca at 2.1 Å", "on_the_relaxed_bare_face": "each element's outermost atom lies at a depth of 0.0 Å for H, 1.0 Å for O and 2.0 Å for Ca", "note": "The lattice lengths are the unstrained crystal's, and the bare levels the strained film's.", "hse06_gap_eV": 6.14, "r2scan_rvv10_gap_without_spin_orbit_coupling_eV": 4.93, "spin_orbit_coupling_included": false, "bare_ionisation_energy_eV": 5.9, "bare_electron_affinity_eV": -0.24}, "fit": "7 cells of CaO₂H₂(0001) on 8 of NaF(100), with [1-100] along [011], in 82.7 Å² and 268 atoms; the film is strained by +3.9% and +2.8% in the plane and −2.6% along its normal", "values": {"valence_offset_eV": 1.8, "conduction_offset_eV": -0.9, "work_of_separation_J_per_m2": 0.41, "shortest_distance_across_A": 1.7, "interface_dipole_eV": -0.64, "alignment": "straddling (type I), with the lower conduction edge in CaO₂H₂ and the higher valence edge in CaO₂H₂"}, "standard_errors": {}, "definitions": {"valence_offset_eV": "The film's valence edge less the substrate's.", "conduction_offset_eV": "The film's conduction edge less the substrate's.", "work_of_separation_J_per_m2": "The energy to part the interface into two relaxed slabs, with the film still strained.", "shortest_distance_across_A": "The shortest distance between an atom of the substrate and one of the film.", "interface_dipole_eV": "How far joining raises the film's levels against the substrate's, from where a common vacuum level puts them."}, "search": ["the learned potential PET-MAD, with D3's dispersion, relaxed 32 placings, and has a work of separation of 0.52 J/m² for this one", "NaF ends, before relaxing and in one cell of its face, in NaF, NaF at 2.3 Å", "CaO₂H₂ ends, before relaxing and in one cell of its face, in H, O at 1.0 Å, Ca at 2.1 Å"], "other_endings": [], "bonding": "shortest distance across 1.70 Å (H–F, the film's atom first); contacts within 1.17 times their covalent radii and 0.7 Å of both atoms' shortest: H–Na 4.8 per nm² at 2.16–2.25 Å, O–Na 4.8 per nm² at 2.58–2.65 Å", "structure": {"cell_A": [[-6.429, 0.0, 0.0], [-3.214, -12.858, 0.0], [0.0, 0.0, 50.4]], "symbols": "Na F Na F Na F Na F Na F Na F Na F Na F Na F Na F Na F Na F Na F Na F Na F Na F Na F Na F Na F Na F Na F Na F Na F Na F Na F Na F Na F Na F Na F Na F Na F Na F Na F Na F Na F Na F Na F Na F Na F Na F Na F Na F Na F Na F Na F Na F Na F Na F Na F Na F Na F Na F Na F Na F Na F Na F Na F Na F Na F Na F Na F Na F Na F Na F H O Ca O H H O Ca O H H O Ca O H H O Ca O H H O Ca O H H O Ca O H H O Ca O H H O Ca O H H O Ca O H H O Ca O H H O Ca O H H O Ca O H H O Ca O H H O Ca O H H O Ca O H H O Ca O H H O Ca O H H O Ca O H H O Ca O H H O Ca O H H O Ca O H H O Ca O H H O Ca O H H O Ca O H H O Ca O H H O Ca O H H O Ca O H H O Ca O H", "substrate_atoms": 128, "positions_from_the_learned_potential_A": [[-4.82, -8.04, 7.47], [-6.43, -9.64, 7.44], [-3.21, -6.43, 9.75], [-4.81, -8.03, 9.75], [-4.82, -8.04, 12.04], [-6.43, -6.43, 12.04], [-6.43, -9.64, 14.31], [-4.82, -8.04, 14.31], [-4.82, -8.04, 16.59], [-3.21, -9.64, 16.59], [-6.43, -9.65, 18.85], [-4.82, -8.03, 18.87], [-4.83, -8.03, 21.12], [-6.42, -9.65, 21.15], [-6.41, -9.62, 23.42], [-4.85, -8.03, 23.42], [-4.82, -4.82, 7.47], [-6.43, -6.43, 7.44], [-3.21, -3.21, 9.75], [-4.81, -4.82, 9.75], [-4.82, -4.82, 12.04], [-6.43, -3.21, 12.04], [-6.43, -6.43, 14.31], [-4.82, -4.82, 14.31], [-4.82, -4.82, 16.59], [-3.21, -6.43, 16.59], [-6.43, -6.42, 18.85], [-4.82, -4.81, 18.89], [-4.82, -4.82, 21.16], [-6.42, -6.42, 21.16], [-6.41, -6.44, 23.42], [-4.82, -4.84, 23.5], [-4.82, -1.61, 7.47], [-6.43, -3.22, 7.44], [-6.42, -12.85, 9.75], [-4.81, -1.6, 9.75], [-4.82, -1.61, 12.04], [-0.0, -0.0, 12.04], [-6.43, -3.21, 14.31], [-4.82, -1.61, 14.31], [-4.82, -1.61, 16.59], [-3.21, -3.21, 16.59], [-6.43, -3.21, 18.88], [-4.82, -1.6, 18.9], [-4.82, -1.6, 21.18], [-6.42, -3.21, 21.22], [-6.4, -3.22, 23.52], [-4.82, -1.58, 23.51], [-8.04, -8.04, 7.47], [-3.21, -9.64, 7.44], [-6.42, -6.43, 9.75], [-8.03, -8.03, 9.75], [-8.04, -8.04, 12.04], [-3.21, -6.43, 12.04], [-3.21, -9.64, 14.31], [-8.04, -8.04, 14.31], [-8.04, -8.04, 16.59], [-6.43, -9.64, 16.59], [-3.22, -9.65, 18.85], [-8.03, -8.03, 18.86], [-8.03, -8.03, 21.09], [-3.22, -9.64, 21.15], [-3.21, -9.57, 23.4], [-8.04, -8.03, 23.33], [-1.61, -4.82, 7.47], [-3.21, -6.43, 7.44], [-6.42, -3.21, 9.75], [-1.6, -4.82, 9.75], [-1.61, -4.82, 12.04], [-3.21, -3.21, 12.04], [-3.21, -6.43, 14.31], [-1.61, -4.82, 14.31], [-1.61, -4.82, 16.59], [-6.43, -6.43, 16.59], [-3.22, -6.42, 18.85], [-1.6, -4.81, 18.88], [-1.6, -4.82, 21.14], [-3.22, -6.42, 21.15], [-3.21, -6.49, 23.4], [-1.61, -4.87, 23.44], [-1.61, -1.61, 7.47], [-3.21, -3.22, 7.44], [-9.64, -12.85, 9.75], [-1.6, -1.6, 9.75], [-1.61, -1.61, 12.04], [-3.21, -0.0, 12.04], [-3.21, -3.21, 14.31], [-1.61, -1.61, 14.31], [-1.61, -1.61, 16.59], [-6.43, -3.21, 16.59], [-3.21, -3.21, 18.88], [-1.6, -1.61, 18.9], [-1.6, -1.61, 21.19], [-3.21, -3.21, 21.22], [-3.19, -3.26, 23.5], [-1.61, -1.63, 23.51], [-4.82, -11.25, 7.47], [-3.21, -0.0, 7.44], [-3.21, -9.64, 9.75], [-4.81, -11.25, 9.75], [-4.82, -11.25, 12.04], [-6.43, -9.64, 12.04], [-3.21, -0.0, 14.31], [-4.82, -11.25, 14.31], [-4.82, -11.25, 16.59], [-0.0, -0.0, 16.59], [-3.21, -0.0, 18.88], [-4.82, -11.26, 18.89], [-4.82, -11.25, 21.16], [-6.42, -12.86, 21.22], [-6.4, -12.85, 23.52], [-4.82, -11.22, 23.5], [-8.04, -11.25, 7.47], [-6.43, -0.0, 7.44], [-6.42, -9.64, 9.75], [-8.03, -11.25, 9.75], [-8.04, -11.25, 12.04], [-3.21, -9.64, 12.04], [0.0, 0.0, 14.31], [-8.04, -11.25, 14.31], [-8.04, -11.25, 16.59], [-3.21, -0.0, 16.59], [-6.43, -0.0, 18.88], [-8.03, -11.26, 18.88], [-8.03, -11.25, 21.14], [-9.64, -12.85, 21.22], [-9.62, -12.8, 23.5], [-8.04, -11.19, 23.43], [-3.08, -4.37, 42.96], [-3.09, -4.36, 42.0], [-2.01, -2.53, 40.92], [-4.15, -2.53, 39.82], [-4.15, -2.53, 38.86], [-3.08, -4.37, 38.31], [-3.08, -4.37, 37.35], [-2.01, -2.53, 36.25], [-4.15, -2.53, 35.15], [-4.15, -2.53, 34.18], [-3.08, -4.37, 33.71], [-3.08, -4.37, 32.74], [-2.01, -2.53, 31.64], [-4.15, -2.53, 30.54], [-4.14, -2.52, 29.58], [-3.04, -4.34, 29.09], [-3.06, -4.35, 28.13], [-1.98, -2.51, 27.04], [-4.08, -2.52, 25.92], [-4.38, -2.16, 25.07], [-6.29, -6.2, 42.96], [-6.3, -6.2, 42.0], [-5.22, -4.36, 40.92], [-7.36, -4.36, 39.82], [-7.37, -4.37, 38.86], [-6.3, -6.2, 38.31], [-6.3, -6.2, 37.35], [-5.22, -4.36, 36.25], [-7.36, -4.37, 35.15], [-7.36, -4.37, 34.18], [-6.29, -6.21, 33.71], [-6.3, -6.2, 32.74], [-5.22, -4.36, 31.64], [-7.36, -4.37, 30.54], [-7.33, -4.41, 29.58], [-6.19, -6.34, 28.97], [-6.24, -6.23, 28.02], [-5.19, -4.34, 27.01], [-7.3, -4.29, 25.92], [-1.19, -4.53, 25.03], [-6.29, -9.88, 42.96], [-6.3, -9.88, 42.0], [-5.22, -8.04, 40.92], [-7.36, -8.04, 39.82], [-7.37, -8.04, 38.86], [-6.3, -9.88, 38.31], [-6.3, -9.88, 37.35], [-5.22, -8.04, 36.25], [-7.36, -8.04, 35.15], [-7.36, -8.04, 34.18], [-6.29, -9.88, 33.71], [-6.3, -9.88, 32.74], [-5.22, -8.04, 31.64], [-7.36, -8.04, 30.54], [-7.4, -8.04, 29.58], [-6.19, -9.73, 28.97], [-6.24, -9.82, 28.02], [-5.16, -8.03, 26.72], [-7.35, -8.02, 25.86], [-7.67, -8.03, 24.94], [-3.08, -8.04, 42.96], [-3.09, -8.04, 42.0], [-2.01, -6.2, 40.92], [-4.15, -6.2, 39.82], [-4.15, -6.2, 38.86], [-3.08, -8.04, 38.31], [-3.08, -8.04, 37.35], [-2.01, -6.2, 36.25], [-4.15, -6.2, 35.15], [-4.15, -6.2, 34.18], [-3.08, -8.04, 33.71], [-3.08, -8.04, 32.74], [-2.01, -6.2, 31.64], [-4.15, -6.2, 30.54], [-4.13, -6.17, 29.58], [-3.23, -8.04, 28.95], [-3.1, -8.03, 28.0], [-1.97, -6.18, 27.0], [-4.05, -6.1, 25.82], [-4.35, -5.64, 25.02], [-3.08, -0.69, 42.96], [-3.09, -0.69, 42.0], [-5.22, -11.71, 40.92], [-7.36, -11.71, 39.82], [-7.37, -11.71, 38.86], [-3.08, -0.69, 38.31], [-3.08, -0.69, 37.35], [-5.22, -11.71, 36.25], [-7.36, -11.71, 35.15], [-7.36, -11.71, 34.18], [-3.08, -0.69, 33.71], [-3.08, -0.69, 32.74], [-5.22, -11.71, 31.64], [-7.36, -11.71, 30.54], [-7.33, -11.68, 29.58], [-3.06, -0.65, 29.1], [-3.05, -0.67, 28.14], [-5.19, -11.72, 27.0], [-7.3, -11.76, 25.92], [-7.62, -11.53, 25.03], [-3.08, -11.71, 42.96], [-3.09, -11.71, 42.0], [-8.44, -9.87, 40.92], [-4.15, -9.87, 39.82], [-4.15, -9.88, 38.86], [-3.08, -11.71, 38.31], [-3.08, -11.71, 37.35], [-8.44, -9.88, 36.25], [-4.15, -9.88, 35.15], [-4.15, -9.88, 34.18], [-3.08, -11.72, 33.71], [-3.08, -11.71, 32.74], [-8.44, -9.88, 31.64], [-4.15, -9.88, 30.54], [-4.13, -9.92, 29.58], [-3.04, -11.74, 29.08], [-3.06, -11.7, 28.13], [-8.4, -9.87, 27.0], [-4.05, -9.95, 25.82], [-4.35, -10.41, 25.02], [-6.29, -2.53, 42.96], [-6.3, -2.53, 42.0], [-5.22, -0.69, 40.92], [-0.93, -0.69, 39.82], [-0.94, -0.69, 38.86], [-6.3, -2.53, 38.31], [-6.3, -2.53, 37.35], [-5.22, -0.69, 36.25], [-0.93, -0.69, 35.15], [-0.93, -0.69, 34.18], [-6.29, -2.53, 33.71], [-6.3, -2.53, 32.74], [-5.22, -0.69, 31.64], [-0.93, -0.69, 30.54], [-0.93, -0.71, 29.58], [-6.27, -2.56, 29.1], [-6.27, -2.52, 28.14], [-5.19, -0.68, 27.04], [-0.86, -0.67, 25.92], [-1.16, -1.04, 25.07]], "relaxed_positions_A": [[-4.82, -8.04, 7.47], [-6.43, -9.64, 7.44], [-3.21, -6.43, 9.75], [-4.81, -8.03, 9.75], [-4.82, -8.04, 12.04], [-6.43, -6.43, 12.04], [-6.43, -9.64, 14.31], [-4.82, -8.04, 14.31], [-4.82, -8.04, 16.59], [-3.21, -9.64, 16.59], [-6.43, -9.65, 18.87], [-4.83, -8.03, 18.86], [-4.84, -8.03, 21.13], [-6.43, -9.65, 21.14], [-6.43, -9.62, 23.45], [-4.86, -8.03, 23.37], [-4.82, -4.82, 7.47], [-6.43, -6.43, 7.44], [-3.21, -3.21, 9.75], [-4.81, -4.82, 9.75], [-4.82, -4.82, 12.04], [-6.43, -3.21, 12.04], [-6.43, -6.43, 14.31], [-4.82, -4.82, 14.31], [-4.82, -4.82, 16.59], [-3.21, -6.43, 16.59], [-6.43, -6.42, 18.87], [-4.82, -4.81, 18.87], [-4.83, -4.82, 21.17], [-6.43, -6.42, 21.14], [-6.43, -6.45, 23.45], [-4.84, -4.84, 23.46], [-4.82, -1.61, 7.47], [-6.43, -3.22, 7.44], [-6.42, -12.85, 9.75], [-4.81, -1.6, 9.75], [-4.82, -1.61, 12.04], [0.0, 0.0, 12.04], [-6.43, -3.21, 14.31], [-4.82, -1.61, 14.31], [-4.82, -1.61, 16.59], [-3.21, -3.21, 16.59], [-6.43, -3.21, 18.89], [-4.82, -1.6, 18.89], [-4.83, -1.6, 21.19], [-6.43, -3.21, 21.2], [-6.42, -3.22, 23.54], [-4.84, -1.58, 23.47], [-8.04, -8.04, 7.47], [-3.21, -9.64, 7.44], [-6.42, -6.43, 9.75], [-8.03, -8.03, 9.75], [-8.04, -8.04, 12.04], [-3.21, -6.43, 12.04], [-3.21, -9.64, 14.31], [-8.04, -8.04, 14.31], [-8.04, -8.04, 16.59], [-6.43, -9.64, 16.59], [-3.22, -9.65, 18.87], [-8.04, -8.03, 18.85], [-8.04, -8.03, 21.1], [-3.23, -9.64, 21.14], [-3.23, -9.57, 23.43], [-8.05, -8.03, 23.31], [-1.61, -4.82, 7.47], [-3.21, -6.43, 7.44], [-6.42, -3.21, 9.75], [-1.6, -4.82, 9.75], [-1.61, -4.82, 12.04], [-3.21, -3.21, 12.04], [-3.21, -6.43, 14.31], [-1.61, -4.82, 14.31], [-1.61, -4.82, 16.59], [-6.43, -6.43, 16.59], [-3.22, -6.42, 18.87], [-1.61, -4.81, 18.87], [-1.61, -4.82, 21.15], [-3.23, -6.43, 21.14], [-3.23, -6.49, 23.43], [-1.63, -4.87, 23.4], [-1.61, -1.61, 7.47], [-3.21, -3.22, 7.44], [-9.64, -12.85, 9.75], [-1.6, -1.6, 9.75], [-1.61, -1.61, 12.04], [-3.21, 0.0, 12.04], [-3.21, -3.21, 14.31], [-1.61, -1.61, 14.31], [-1.61, -1.61, 16.59], [-6.43, -3.21, 16.59], [-3.22, -3.21, 18.89], [-1.61, -1.61, 18.89], [-1.61, -1.61, 21.19], [-3.22, -3.21, 21.19], [-3.21, -3.26, 23.52], [-1.62, -1.63, 23.47], [-4.82, -11.25, 7.47], [-3.21, -0.0, 7.44], [-3.21, -9.64, 9.75], [-4.81, -11.25, 9.75], [-4.82, -11.25, 12.04], [-6.43, -9.64, 12.04], [-3.21, 0.0, 14.31], [-4.82, -11.25, 14.31], [-4.82, -11.25, 16.59], [0.0, 0.0, 16.59], [-3.22, -0.0, 18.89], [-4.82, -11.26, 18.87], [-4.83, -11.25, 21.17], [-6.43, -12.86, 21.2], [-6.42, -12.85, 23.54], [-4.84, -11.23, 23.46], [-8.04, -11.25, 7.47], [-6.43, -0.0, 7.44], [-6.42, -9.64, 9.75], [-8.03, -11.25, 9.75], [-8.04, -11.25, 12.04], [-3.21, -9.64, 12.04], [0.0, 0.0, 14.31], [-8.04, -11.25, 14.31], [-8.04, -11.25, 16.59], [-3.21, 0.0, 16.59], [-6.43, -0.0, 18.89], [-8.04, -11.26, 18.87], [-8.04, -11.25, 21.15], [-9.65, -12.85, 21.19], [-9.64, -12.8, 23.52], [-8.06, -11.19, 23.4], [-3.05, -4.36, 43.0], [-3.05, -4.36, 42.04], [-1.97, -2.52, 40.95], [-4.11, -2.52, 39.86], [-4.12, -2.52, 38.89], [-3.05, -4.36, 38.35], [-3.05, -4.36, 37.39], [-1.97, -2.52, 36.29], [-4.11, -2.52, 35.18], [-4.11, -2.52, 34.22], [-3.05, -4.36, 33.75], [-3.05, -4.36, 32.78], [-1.97, -2.52, 31.68], [-4.11, -2.52, 30.58], [-4.12, -2.51, 29.61], [-3.03, -4.32, 29.11], [-3.05, -4.35, 28.14], [-1.97, -2.52, 27.07], [-4.06, -2.54, 25.93], [-4.39, -2.16, 25.09], [-6.26, -6.2, 43.0], [-6.27, -6.2, 42.04], [-5.19, -4.36, 40.95], [-7.33, -4.36, 39.86], [-7.33, -4.36, 38.89], [-6.26, -6.2, 38.35], [-6.26, -6.2, 37.39], [-5.19, -4.36, 36.29], [-7.32, -4.36, 35.18], [-7.33, -4.36, 34.22], [-6.26, -6.2, 33.75], [-6.26, -6.2, 32.78], [-5.19, -4.36, 31.68], [-7.32, -4.36, 30.58], [-7.3, -4.4, 29.61], [-6.19, -6.32, 29.01], [-6.23, -6.23, 28.06], [-5.18, -4.34, 27.05], [-7.28, -4.3, 25.93], [-1.19, -4.54, 25.06], [-6.26, -9.87, 43.0], [-6.27, -9.87, 42.04], [-5.19, -8.03, 40.95], [-7.33, -8.03, 39.86], [-7.33, -8.03, 38.89], [-6.26, -9.87, 38.35], [-6.26, -9.87, 37.39], [-5.19, -8.03, 36.29], [-7.32, -8.03, 35.18], [-7.33, -8.03, 34.22], [-6.26, -9.87, 33.75], [-6.26, -9.87, 32.78], [-5.19, -8.03, 31.68], [-7.32, -8.03, 30.58], [-7.37, -8.03, 29.61], [-6.19, -9.74, 29.01], [-6.23, -9.83, 28.06], [-5.16, -8.03, 26.8], [-7.33, -8.03, 25.88], [-7.68, -8.03, 24.97], [-3.05, -8.03, 43.0], [-3.05, -8.03, 42.04], [-1.97, -6.19, 40.95], [-4.11, -6.19, 39.86], [-4.12, -6.2, 38.89], [-3.05, -8.03, 38.35], [-3.05, -8.03, 37.39], [-1.97, -6.2, 36.29], [-4.11, -6.2, 35.18], [-4.11, -6.2, 34.22], [-3.05, -8.04, 33.75], [-3.05, -8.03, 32.78], [-1.97, -6.2, 31.68], [-4.11, -6.2, 30.58], [-4.1, -6.16, 29.61], [-3.21, -8.03, 28.98], [-3.09, -8.03, 28.03], [-1.96, -6.18, 27.04], [-4.04, -6.11, 25.84], [-4.36, -5.64, 25.06], [-3.05, -0.69, 43.0], [-3.05, -0.68, 42.04], [-5.19, -11.7, 40.95], [-7.33, -11.7, 39.86], [-7.33, -11.71, 38.89], [-3.05, -0.69, 38.35], [-3.05, -0.69, 37.39], [-5.19, -11.71, 36.29], [-7.32, -11.71, 35.18], [-7.33, -11.71, 34.22], [-3.05, -0.69, 33.75], [-3.05, -0.69, 32.78], [-5.19, -11.71, 31.68], [-7.32, -11.71, 30.58], [-7.3, -11.66, 29.61], [-3.06, -0.66, 29.12], [-3.05, -0.68, 28.15], [-5.18, -11.72, 27.05], [-7.28, -11.76, 25.93], [-7.62, -11.52, 25.05], [-3.05, -11.71, 43.0], [-3.05, -11.71, 42.04], [-8.4, -9.87, 40.95], [-4.11, -9.87, 39.86], [-4.12, -9.87, 38.89], [-3.05, -11.71, 38.35], [-3.05, -11.71, 37.39], [-8.4, -9.87, 36.29], [-4.11, -9.87, 35.18], [-4.11, -9.87, 34.22], [-3.05, -11.71, 33.75], [-3.05, -11.71, 32.78], [-8.4, -9.87, 31.68], [-4.11, -9.87, 30.58], [-4.1, -9.91, 29.61], [-3.03, -11.74, 29.11], [-3.05, -11.71, 28.14], [-8.39, -9.88, 27.04], [-4.04, -9.95, 25.84], [-4.36, -10.42, 25.06], [-6.26, -2.52, 43.0], [-6.27, -2.52, 42.04], [-5.19, -0.68, 40.95], [-0.9, -0.68, 39.86], [-0.9, -0.69, 38.89], [-6.26, -2.52, 38.35], [-6.26, -2.52, 37.39], [-5.19, -0.68, 36.29], [-0.9, -0.69, 35.18], [-0.9, -0.69, 34.22], [-6.26, -2.53, 33.75], [-6.26, -2.52, 32.78], [-5.19, -0.68, 31.68], [-0.9, -0.69, 30.58], [-0.9, -0.7, 29.61], [-6.27, -2.55, 29.12], [-6.26, -2.53, 28.15], [-5.18, -0.69, 27.07], [-0.85, -0.67, 25.93], [-1.17, -1.05, 25.09]], "largest_force_eV_per_A": 0.058}, "notes_on_the_results": {"warnings": ["In the slab of CaO₂H₂, the elements' potentials have shifted from the bulk's by amounts that differ by 0.39 eV, and their mean places its edges."]}, "run_times": ["structure search with the learned potential PET-MAD and D3 (268 atoms): 789 s on 16 vCPUs (AMD EPYC).", "r²SCAN+rVV10 potentials and edges of a bulk crystal in our DFT code, 2 runs (2 to 5 atoms): 4 to 5 s each on 16 vCPUs (AMD EPYC).", "HSE06 band edges of a bulk crystal in our DFT code, 2 runs (2 to 5 atoms): 4 to 6 s each on 16 vCPUs (AMD EPYC).", "r²SCAN+rVV10 relaxation of a slab in our DFT code, 3 runs (128 to 268 atoms): 139 to 1,139 s each on 16 vCPUs (Intel Xeon).", "r²SCAN+rVV10 single point of a slab in our DFT code, 3 runs (128 to 268 atoms): 94 to 311 s each on 16 vCPUs (AMD EPYC, Intel Xeon)."]}